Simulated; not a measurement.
{"formula": "Pd2IrTe6", "space_group": "P-31m", "property": "plasma frequency and Fermi velocity", "method": {"name": "r²SCAN+rVV10", "program": "The DFT code and BoltzTraP2 26.3.1", "known_error": "In our tests on 28 metals, its plasma frequencies missed the measured ones by 13% in the median and were mostly too high, most of all in the magnets Fe and FeSn, at 1.7 and 2.6 times the measured."}, "notes": ["BoltzTraP2 interpolated the bands from 880 irreducible k-points. The sums over the Fermi surface are at 300 K, without spin–orbit coupling. The plasma frequency is Drude's, unscreened. All electrons are taken to have one mean free path λ, which isn't calculated. Correlations that make electrons heavier are left out."], "values": {"plasma_frequency_eV": 4.47, "rms_fermi_velocity_1e5_m_per_s": 8.03, "resistivity_times_mean_free_path_1e-16_ohm_m2": 21.3, "lowest_plasma_frequency_eV": 3.91, "highest_plasma_frequency_eV": 4.73, "resistivity_times_mean_free_path_along_best_axis_1e-16_ohm_m2": 19.5, "resistivity_times_mean_free_path_along_worst_axis_1e-16_ohm_m2": 26.2}, "structure": {"cell": {"a": 6.968, "c": 5.233}, "sites": [["Pd", "2c", "1/3", "2/3", 0], ["Ir", "1a", 0, 0, 0], ["Te", "6k", 0.3266, 0, 0.2596]], "relaxed_in": "r²SCAN+rVV10", "starting_structure": "a guess, made by putting other elements into another crystal's structure, and relaxing or resizing it with learned potentials"}, "ground_state": {"method": "r²SCAN+rVV10", "program": "dft", "energy_above_hull_meV_per_atom": 0, "magnetic_order": "none"}, "notes_on_the_results": {"notes": ["The plasma frequency is 4.73 eV in the ab plane and 3.91 along c, with a root mean square of 4.47. On their own k-mesh, these sums have 0.29 states per eV and atom at the Fermi level.", "The resistivity times λ is 19.5 × 10⁻¹⁶ Ω m² in the ab plane and 26.2 along c, with a harmonic mean of 21.3."]}, "run_times": {"this_property": ["r²SCAN+rVV10 single point with band energies, 7 runs (9 atoms, 288 k-points): from 7 s (bands at 56 k-points) to 26 s (bands at 880 k-points) on 16 vCPUs (AMD EPYC), summing to 1.9 min.", "BoltzTraP2, band interpolation and Boltzmann transport, 4 runs (9 atoms, 6 bands): from 6 s (56 irreducible k-points) to 9 s (880 irreducible k-points) on 4 vCPUs, summing to 30 s.", "Together these used 33 vCPU-minutes."]}}